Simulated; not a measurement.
{"formula": "Y4Cu6MnS10", "space_group": "P-1", "property": "orbital make-up of the electronic states", "method": {"name": "r²SCAN, with Löwdin's projections of the states", "program": "our DFT code", "known_error": "In our tests on 61 crystals, our DFT code and VASP agreed within 0.05 eV on a centre and 1 point on a share nine times in ten, but another choice of orbitals often changes a share by 10 to 60% of itself, and typically moves a centre by 0.1 eV, or by 0.3 for an early metal's d and 0.7 for a metal's p."}, "notes": ["Our DFT code projects the states on free atoms' orbitals, made orthogonal by Löwdin's method, and our own script averages over energy, so counts and shares are approximate.", "A shell's centre is the mean energy of the middle 80% of its filled states, over all its element's atoms, and its marks are the means around their 10% and 90% points. Its count includes its share of the bonds, so a formally empty shell has one too.", "Energies are from the valence-band top, and states are counted down to −12 eV, or −17 for Y 4d and S 3p. A shell may have gaps between its marks, so its centre is a mean and needn't be a level. Weight in a distant band can pull a mark far out, and the centre too.", "The shares of the highest filled and the lowest empty state are means over any states that are degenerate with them. Those within 0.3 eV can differ, since a flatter band nearby can outweigh that state.", "The rest of the states lies in shells that aren't named, such as most elements' outer s, or in no orbital, as between the atoms. Most metals' empty p shells aren't projected on, so their neighbours' counts and shares take in part of that weight.", "The d shell of Y is wide enough to take in part of the neighbours' states, so its weight in the filled states can be too high.", "The remaining notes are on the crystal's structure and ground state.", "r²SCAN can choose the wrong magnetic order, or give one to a crystal that really has none."], "caution": "The crystal's structure or ground state is in some doubt; see the notes after the results.", "values": {"filled_shells": {"Y 4d": {"electrons_per_atom": 1.8, "centre_eV": null, "lower_mark_eV": null, "upper_mark_eV": -1.1}, "Cu 3d": {"electrons_per_atom": 9.7, "centre_eV": -2.18, "lower_mark_eV": -4.2, "upper_mark_eV": -0.8}, "Mn 3d": {"electrons_per_atom": 5.3, "centre_eV": -3.02, "lower_mark_eV": -4.8, "upper_mark_eV": -1.2}, "S 3p": {"electrons_per_atom": 4.9, "centre_eV": -3.71, "lower_mark_eV": -5.7, "upper_mark_eV": -0.9}}, "shares_within_0.3_eV_of_the_valence_band_top_percent": {"S 3p": 47, "Cu 3d": 39, "Mn 3d": 5, "Y 4d": 4, "the rest": 4}, "shares_within_0.3_eV_of_the_conduction_band_bottom_percent": {"Y 4d": 51, "Mn 3d": 19, "S 3p": 7, "Cu 3d": 5, "the rest": 18}, "shares_of_the_highest_filled_state_percent": {"S 3p": 58, "Cu 3d": 36, "Y 4d": 4, "the rest": 2}, "shares_of_the_lowest_empty_state_percent": {"Y 4d": 60, "S 3p": 7, "Cu 3d": 6, "Mn 3d": 3, "the rest": 24}}, "structure": {"cell": {"a": 6.428, "b": 7.026, "c": 8.669, "alpha": 83.98, "beta": 74.39, "gamma": 89.97}, "sites": [["Y", "2i", 0.2252, 0.4301, 0.6668], ["Y", "2i", 0.4293, 0.0866, 0.257], ["Cu", "2i", 0.0687, 0.842, 0.5497], ["Cu", "2i", 0.1494, 0.3949, 0.0727], ["Cu", "2i", 0.2785, 0.6939, 0.1546], ["Mn", "1a", 0, 0, 0], ["S", "2i", 0.0293, 0.9075, 0.283], ["S", "2i", 0.1773, 0.4055, 0.3344], ["S", "2i", 0.2093, 0.6879, 0.9035], ["S", "2i", 0.3676, 0.198, 0.9174], ["S", "2i", 0.4276, 0.7711, 0.5006]], "relaxed_in": "r²SCAN", "starting_structure": "a guess, made by putting other elements into another crystal's structure, and relaxing or resizing it with learned potentials"}, "ground_state": {"method": "r²SCAN", "program": "our DFT code", "energy_above_hull_meV_per_atom": 24, "magnetic_order": "antiferromagnetic"}, "notes_on_the_results": {"notes": ["Part of Y 4d lies far down, among the s bands, which pull its lower mark down to −12.4 eV, and can pull its centre too, which comes out at −4.32 eV, so neither is given as a value.", "The remaining notes are on the crystal's structure and ground state.", "Without a U, the gap in r²SCAN of a compound with moments on an open d shell can be several times too narrow."]}, "run_times": {"this_property": ["Our DFT code, r²SCAN single point with density of states (42 atoms, 3×3×3 k-mesh, 294-point k-mesh for the density of states, spin-polarised): 9.0 min on 16 vCPUs (AMD EPYC)."]}}